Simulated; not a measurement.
{"what": "One Ar atom of 25 eV hits Si₀.₅Ge₀.₅(100)-(2×1), with one H on each dimer atom, along the normal, as an ion from a plasma would", "aimed_at": "a point 0.1 Å from the highest Si atom", "series": "Other records change one of the energy, the projectile, the angle, the aim and the surface.", "method": "Born–Oppenheimer dynamics on r²SCAN forces from plane-wave PAW DFT in VASP, at a cutoff of 400 eV, with the PAW files Si_GW, Ge_d, H_GW and Ar_GW, the Γ point, Gaussian smearing of 0.08 eV and no dipole correction. Our script moved the atoms by velocity Verlet, with a varying time step. The slab was relaxed in r²SCAN, to forces of 0.04 eV/Å, and starts at rest, with no thermal or zero-point motion. The Ar arrives as a neutral atom with 25 eV far from the surface, and stands for an ion that has been neutralised on its way in. The atoms at the slab's back are on weak springs, with friction and a mass of at least 16 daltons, so that they take up the shock as a deep solid would. Atoms over 6.3 Å to the side of the first contact have a weaker friction, which takes up what would have spread sideways, unless the projectile has touched them or they're off their sites. Spin-polarised states are tried as atoms come loose. They're also tried every 70 steps while a bond is broken. From 285 fs on, up to 32 more trials come every four steps while a recoil of B, C, N, O, S, Se, Mo or W that has been torn from its bonds has no moment, or has come back with a high spin (when a lower one is tried), and up to 20 of them every ten steps while a bond is broken and there's no spin. A torn recoil counts as loose. If a trial's state is lower, and the atom or group that gains the moment is loose, that gets the difference back as motion, having been pulled back by too high a state. Otherwise the difference is lost. Whatever comes clear of the slab is taken out of the cell, and its energy is corrected for the rest of its way by calculating it and the slab apart. The run ends 60 fs after the last atom had 1 eV or was on its way out, or at a limit of time or steps. It goes on for up to 510 fs after the hardest collision while a halogen, or a projectile heavier than He, is driven in and most of the energy is potential, since it may then rebound. If a bond has changed, an atom other than H is over 2 Å from its place, or the slab has gained or lost an atom, it's then relaxed with its back held, which is a sudden quench.", "surface": "The slab was cut from the bulk crystal, with 7 atomic layers and an H-capped back. The lowest 2 layers and their H are held. The alloy is one random arrangement, with each layer half Ge and every dimer Si–Ge, whereas Ge gathers at a real face. For this impact it was repeated sideways, to 2 times the area. The cell is Ge₅₆Si₅₆H₄₈, over 245 Å², and 10.6 Å thick. Here only 64 atoms count as its back, and the rest are free.", "known_errors": "This is one trajectory, and no yield or mean. The first collision changes smoothly with the aim and the energy, but what leaves and what damage stays can change wholly with a shift of a few tenths of an Å, as a real surface's vibrations would bring. The surface is undamaged, where one under a plasma is soon disordered. The electrons stay in their ground state, so an ion's neutralisation energy and any heating of the electrons are left out. Along the part of its path that lies no more than 1 Å outside the slab, Lindhard and Scharff's formula puts the projectile's loss to them at 0.7 eV (3% of its energy), which is only a rough guide for so slow an atom. The usual cells' sizes and frictions were tested with the learned potential NEP89 and a ZBL repulsion, on 780 impacts of Ar at 25 to 75 eV on 13 surfaces, against cells of about 800 to 1,500 atoms, which for the amorphous ones were wider but no deeper. The projectile's fate was the same in 97%, and the energy that it kept differed by a mean 0.4% of the impact's. Where either cell lost an atom off its top, both lost as many in about 70%. The counts of broken bonds differed by 28% of their mean. This sort of impact hasn't been checked against measurements.", "doubts": ["Some of these results are doubtful; see the notes after them."], "depths": "Depths count down from the host's top, which is the highest atom of its own elements in the slab at rest, outside any loose molecule, and are negative above that. Bonds are judged by distance.", "first_atoms_near_the_line_of_flight_in_r²SCAN": [{"atom": "H", "depth_Å": -1.37, "off_the_line_by_Å": 0.5, "bonded_to": "1 Si", "its_shortest_bond_Å": 1.49, "Bader_charge_e": -0.62}, {"atom": "Si", "depth_Å": 0.03, "off_the_line_by_Å": 0.1, "bonded_to": "3 Ge and 1 H", "its_shortest_bond_Å": 1.49, "Bader_charge_e": 0.94}, {"atom": "Ge", "depth_Å": 1.23, "off_the_line_by_Å": 1.95, "bonded_to": "3 Ge and 1 Si", "its_shortest_bond_Å": 2.38, "Bader_charge_e": -0.14}, {"atom": "Ge", "depth_Å": 4.17, "off_the_line_by_Å": 1.26, "bonded_to": "1 Ge and 3 Si", "its_shortest_bond_Å": 2.37, "Bader_charge_e": -0.35}], "outcome_in_r²SCAN": "The Ar is reflected, and keeps 0.55 eV (2.2% of its energy). Nothing else leaves within 465 fs. Once relaxed, atoms of the slab that have moved by over 1 Å: 1 Ge, 2 Si and 2 H (the deepest began 4.0 Å beneath the host's top), of which 1 took a like atom's place. The furthest move is 8.21 Å. Bonds between its remaining atoms that are broken: 4 Ge–Si, 1 Si–H and 1 Si–Si. New ones: 5 Si–Si, 4 Ge–Si and 1 Si–H (1.53 to 2.86 Å).", "the_trajectory_in_r²SCAN": {"fs": 465, "steps": 400, "the_projectile's_greatest_depth_Å": -0.69, "its_closest_approaches_Å": {"Ge": 2.65, "H": 1.7, "Si": 1.59}, "falls_to_a_lower_electronic_state": ["0.17 eV at 78 fs", "0.02 eV at 286 fs", "0.03 eV at 329 fs"], "what_came_clear": [{"what": "Ar", "through": "the top", "clear_after_fs": 423, "kinetic_energy_far_away_eV": 0.55, "degrees_from_the_normal": 20, "turned_by_degrees": 160, "cost_of_the_rest_of_its_way_when_taken_out_eV": 0.0}], "greatest_kinetic_energy_of_one_of_the_slab's_atoms_eV": {"Si": {"in_the_trajectory": 14.56, "from_a_head-on_collision_of_two_free_atoms": 24.24}, "Ge": {"in_the_trajectory": 4.66, "from_a_head-on_collision_of_two_free_atoms": 22.89}, "H": {"in_the_trajectory": 2.41, "from_a_head-on_collision_of_two_free_atoms": 2.4}}, "where_the_energy_is_at_the_end_eV": {"the_motion_of_all_that_left": 0.55, "the_motion_of_all_that_stayed": 5.3, "potential_energy": 11.43, "taken_up_by_friction": 7.37, "lost_in_changes_of_electronic_state": 0.21, "lost_by_the_total's_error": 0.13}, "some_steps": {"columns": ["fs", "the projectile's depth, Å", "its kinetic energy, eV", "its nearest atom, Å", "the slab's kinetic energy, eV", "the potential energy, eV"], "rows": [[1.2, -4.32, 25.0, "H 2.98", 0.0, 0.0], [7.1, -3.67, 24.88, "H 2.37", 0.0, 0.12], [13.1, -3.02, 23.98, "H 1.84", 0.09, 0.96], [18.9, -2.41, 21.07, "H 1.75", 1.37, 2.59], [25.5, -1.77, 17.56, "Si 1.92", 2.41, 5.05], [32.5, -1.21, 7.73, "Si 1.59", 5.85, 11.46], [33.4, -1.16, 6.21, "Si 1.59", 7.23, 11.6], [67.3, -0.69, 0.32, "H 2.77", 11.6, 13.07], [143.3, -1.21, 0.67, "H 3.68", 4.68, 18.62], [212.4, -1.87, 0.63, "H 2.88", 4.71, 16.99], [329.6, -3.2, 0.49, "H 2.63", 5.32, 14.04], [405.4, -4.33, 0.55, "H 3.23", 5.36, 12.4], [446.6, null, null, null, 5.43, 11.61]]}}, "the_hardest_collision": {"about": "The step with the greatest force on the projectile, before anything had left. Its potential energy counts from the slab at rest and the projectile far away, and is a single point in each method on r²SCAN's structures. ", "fs": 32.5, "depth_Å": -1.21, "nearest_atom": "Si", "distance_Å": 1.59, "r²SCAN_force_eV_per_Å": 29.1, "the_projectile's_kinetic_energy_eV": 7.73, "potential_energy_eV": {"r²SCAN": 11.46, "r²SCAN+rVV10": 11.28, "PBEsol": 10.74, "RPBE": 11.89}, "the_methods'_spread": "1.15 eV, which is 5% of the impact's energy"}, "afterwards": {"about": "The slab was relaxed in r²SCAN to forces of 0.06 eV/Å, which can leave a few tenths of an eV of strain. The lasting energy is that of this slab, and of each atom or group that was taken out, relaxed and at rest, over the untouched slab's and the free projectile's. The other methods' are single points on r²SCAN's structures. One k-point couples the damage to its periodic images, so each method's value includes +0.63 eV, by which a shifted 2×2 mesh changes r²SCAN's on the same structures.", "lasting_energy_eV (negative is downhill)": {"r²SCAN": 6.89, "r²SCAN+rVV10": 6.81, "PBEsol": 5.71, "RPBE": 6.01}, "methods_on_its_sign": "they agree", "starting_places_with_no_like_atom_within_1_Å": "1 Ge, 1 Si and 2 H", "the_furthest_moves_of_over_1_Å": ["H from 0.24 -0.43 1.37 to 1.85 -1.97 -6.53", "Si from -0.09 -0.03 -0.03 to 1.63 -1.76 -3.89", "Si from 1.81 -1.96 -4.02 to 3.25 -3.36 -3.20", "Ge from -1.82 1.70 -0.04 to -2.58 2.46 0.37", "H from -2.25 2.07 1.39 to -1.56 1.40 0.96"]}, "starting_structure": {"about": "36 atoms at and beneath the first contact, relaxed in r²SCAN. All places are in Cartesian Å, with x and y from the aim, and z from the host's top. The line of flight crosses x = y = 0 at z = -0.03.", "cell": [[11.067, 11.067, 0.0], [-11.067, 11.067, 0.0], [0.0, 0.0, 24.6]], "r²SCAN_gap_on_these_k-points_eV": 1.47, "atoms": ["H -2.43 -3.10 1.45", "H 3.28 -3.56 1.42", "H 3.11 2.45 1.41", "H -2.25 2.07 1.39", "H 0.24 -0.43 1.37", "H -4.90 -0.60 1.35", "H 0.61 4.92 1.31", "H 0.61 -6.15 1.31", "Ge -2.85 -2.76 0.00", "Ge 3.71 -3.91 -0.02", "Si -0.09 -0.03 -0.03", "Ge -1.82 1.70 -0.04", "Ge 2.71 2.79 -0.04", "Si -4.56 -1.01 -0.05", "Si 0.95 4.51 -0.09", "Ge 4.67 -2.01 -1.21", "Ge -3.79 -4.65 -1.22", "Ge 1.73 0.90 -1.23", "Si -0.84 3.52 -1.24", "Ge -0.99 -1.85 -1.30", "Si -3.63 0.75 -1.31", "Si 4.53 3.69 -1.32", "Si 1.90 -4.80 -1.33", "Si -5.08 2.22 -2.51", "Ge -2.28 4.97 -2.52", "Ge 3.18 -0.59 -2.54", "Si 0.48 -3.32 -2.58", "Ge 0.43 2.24 -2.80", "Si -2.34 -0.54 -2.80", "Si -0.91 -4.69 -3.93", "Ge 4.61 0.83 -3.93", "Si 1.81 -1.96 -4.02", "Si 1.84 3.62 -4.10", "Si -3.69 -1.92 -4.10", "Ge -0.96 0.81 -4.17", "Si 0.50 -0.57 -5.45"]}, "notes_on_the_results": {"doubts": ["The run reached its limit of steps at 465 fs, so more might yet have happened."]}, "run_times": ["r²SCAN relaxation in VASP (160 atoms): 742 s on 32 vCPUs (AMD EPYC).", "single points of a free atom or molecule in VASP, in several spin states (r²SCAN) (1 atoms): 32 s on 16 vCPUs (AMD EPYC).", "a leg of a r²SCAN trajectory in VASP, 11 runs (161 atoms): 570 to 7,799 s each on 32 vCPUs (AMD EPYC).", "single points in VASP (r²SCAN, r²SCAN+rVV10, PBEsol, RPBE), 3 runs (160 to 161 atoms): 493 to 790 s each on 32 vCPUs (AMD EPYC, Intel Xeon).", "single points of a free atom or molecule in VASP, in several spin states (r²SCAN, r²SCAN+rVV10, PBEsol, RPBE) (1 atoms): 54 s on 16 vCPUs (AMD EPYC).", "r²SCAN relaxation in VASP, after an impact (160 atoms): 3,380 s on 32 vCPUs (AMD EPYC).", "single point in VASP (r²SCAN), 2 runs (160 atoms): 851 to 877 s each on 32 vCPUs (AMD EPYC).", "r²SCAN single point in VASP, with Bader's charges by critic2 (160 atoms): 314 s on 32 vCPUs (AMD EPYC)."]}